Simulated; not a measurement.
{"material": "Pnma NiSi(001) on Fm-3m K₂PtCl₆(100)", "family": "metals on semiconductors and insulators", "design": {"substrate": "K2PtCl6", "film": "NiSi", "fit": 1}, "method": "Our DFT code. r²SCAN+rVV10 with PAW at 480 eV and a dipole correction, on two stoichiometric slabs that meet at one interface, in vacuum. A metal's slab is about 12 Å thick, and another's about 18 to 22 Å, or less in the densest crystals. The learned potential PET-MAD, with D3, thins the strained film, relaxes each slab's far face, and searches the placings of a few stored endings. It moves a magnetic metal, and some other magnets, only as a whole, and those thin as a usual metal does. For up to three pairs of endings, DFT then relaxes up to 6 Å on each side of the interface, with the rest of the film rigid, and the same atoms of each slab alone. The values are those of the pair with the highest work of separation less the cost of its two cuts, which is the potential's less what the bare slabs gain in DFT. Band edges are the unstrained bulk crystals' in HSE06, plus spin–orbit shifts from r²SCAN in VASP where an element is as heavy as Cu (in a magnet, only with Se, Br, Te or I). They are lined up by the atoms' potentials in each slab's middle, and followed to the interface along any field there. Where a metal's carriers enter r²SCAN's own bands, they are read just behind the relaxed atoms. The crystals were relaxed once beforehand in VASP's r²SCAN+rVV10, and PET-MAD ranked their faces.", "check_against_measurements": {"summary": "The barriers were compared with published measurements on 249 pairs, whatever face was measured and with a pair's two barriers related by its measured gap, and were 0.45 eV off for electrons and 0.53 for holes (root mean square), with the largest misses on wide gaps. Their differences between two substrates under one metal beat predicting none, though for electrons only narrowly without the gaps of over 5 eV, but those between two metals on one substrate didn't: they were 0.44 eV off against 0.38, though 70% of those measured at 0.2 eV or more had the right sign. The works were compared with those of 62 pairs, mostly from liquid drops on ceramics or glass and then raised by 28% (the median by which the solid metals' calculated surface energies exceed their liquids' measured surface tensions), and were 0.76 J/m² too high on average, most of all on nitrides, SiC and diamond, and their differences were worse than predicting none (1.04 against 0.54 J/m²). The dipole is unchecked. Where two metals' barriers were calculated to differ by 0.65 eV or more, the measured difference was typically a third of that, so a ranking of metals is the calculation's, and may not hold in real contacts. The 25 electron barriers that were calculated at 0.6 eV or less, with 1.5 eV or more for holes, were 0.5 eV too low on average. About a fifth of the library was added after this comparison: most of its magnets, ordered alloys and semimetals, every crystal of over 24 atoms, and those with Pr, Nd or a noble gas. Eleven electron barriers with those metals, seven of them Cr's, were then 0.77 eV off, or 0.43 without Cr on BN, which was 2.2 eV too low. Three more were stopped unfinished.", "properties": {"electron barrier": {"bar": "missed, with an error in a change of substrate of 0.63 eV, against a bar of 0.40 and 1.31 for predicting no change", "least_change_taken_as_resolved": "0.65 eV"}, "hole barrier": {"bar": "missed, with an error in a change of substrate of 0.80 eV, against a bar of 0.40 and 1.71 for predicting no change", "least_change_taken_as_resolved": "0.8 eV"}}, "failed": {"a barrier's change between two metals on one substrate": "an error of 0.44 eV, against a bar of 0.40 and 0.38 for predicting no change", "work of separation": "an error in a change of 1.04 J/m², against a bar of 0.45 and 0.54 for predicting no change"}}, "known_limit": "Against measurements of liquid metals on crystals with a gap, this method's works of separation did worse than predicting no change. They are those of ideal, clean faces, and can be many times the measured ones, above all on diamond, SiC and nitrides. Our DFT code often warns that a k-mesh, which is shifted off Γ, lacks the crystal's symmetry. For 107 bulk crystals with that warning, the HSE06 gaps were within 0.1 eV of VASP's. Its effect on the slabs is untested.", "no_result": "In the learned potential PET-MAD the two crystals' atoms mix at once, so the search found no abrupt interface.", "run_times": ["r²SCAN+rVV10 potentials and edges of a bulk crystal in our DFT code (9 atoms): 11 s on 16 vCPUs (AMD EPYC).", "HSE06 band edges of a bulk crystal in our DFT code (9 atoms): 14 s on 16 vCPUs (AMD EPYC)."]}